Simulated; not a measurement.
{"material": "amorphous Si₈₂Ta₁₈ oxynitride with 11% N", "family": "silicate, aluminate and oxynitride glasses", "design": {"Al": 0, "Mg": 0, "Sr": 0, "La": 0, "Y": 0, "Sc": 0, "Ta": 18, "Ti": 0, "nitrogen": 11}, "nominal_atomic_percent": {"Si": 27.51, "Ta": 6.04, "O": 59.15, "N": 7.31}, "method": "One small cell of this glass, which a learned potential quenched from the melt. r²SCAN in the DFT code relaxed the atoms without spin, in a cell whose volume the potential had set, and HSE06 was run on the result. A gap lies between a cell's highest filled and lowest empty levels at Γ, so tail and defect states count. The formation energy is from the elements' crystals and O₂ and N₂ molecules, with no correction. The quench is many orders of magnitude faster than any real melt's, and the glass has no hydrogen or pores, so a deposited film may be denser or lighter. This composition may crystallise, unmix or lose nitrogen when it is really melted.", "check_against_measurements": "None of these values has been checked against measurements.", "atoms_in_the_cell": {"N": 5, "O": 47, "Si": 21, "Ta": 5}, "shows_crystalline_order": false, "formation_energy_ev_per_atom": -2.678, "r2scan_gap_ev": 2.213, "hse06_gap_ev": 3.157, "relaxation": {"converged": true, "steps": 8, "energy_change_ev": -0.176, "largest_force_left_ev_per_angstrom": 0.065}, "structure_from_the_learned_potential": {"cubic_cell_side_angstrom": 10.498, "positions_angstrom": {"N": [[9.876, 9.739, 3.714], [7.181, 8.771, 4.354], [7.476, 6.149, 4.391], [4.325, 6.139, 7.985], [6.16, 0.919, 3.128]], "O": [[2.611, 1.218, 4.226], [7.326, 9.103, 9.609], [1.523, 4.208, 9.03], [8.954, 8.153, 5.862], [7.28, 3.472, 8.926], [1.918, 4.933, 1.769], [0.483, 2.438, 3.818], [3.072, 6.826, 10.344], [2.825, 6.558, 3.714], [2.385, 9.281, 9.364], [10.374, 5.485, 0.119], [4.858, 9.887, 10.368], [9.93, 4.445, 2.439], [9.358, 10.096, 0.479], [8.45, 2.305, 2.827], [1.961, 8.72, 4.828], [0.972, 6.895, 8.771], [5.592, 7.285, 10.128], [2.565, 1.728, 10.205], [6.553, 8.505, 1.807], [9.103, 3.987, 4.772], [1.413, 10.144, 2.319], [2.725, 3.946, 4.027], [2.953, 0.748, 7.538], [4.981, 1.771, 9.186], [6.85, 1.255, 7.562], [0.927, 8.079, 0.657], [1.791, 2.77, 6.179], [4.899, 4.843, 10.42], [6.907, 5.653, 1.566], [6.553, 7.25, 6.735], [9.546, 4.939, 8.203], [7.444, 4.575, 6.587], [4.209, 7.682, 5.751], [4.507, 5.082, 2.457], [0.71, 0.42, 6.08], [6.592, 3.502, 4.212], [6.167, 3.172, 1.628], [9.065, 0.115, 8.342], [9.039, 2.54, 7.177], [8.454, 0.345, 5.726], [0.487, 2.982, 0.532], [9.259, 7.567, 2.145], [7.421, 1.185, 10.142], [0.756, 1.805, 8.452], [4.144, 8.894, 3.48], [5.099, 8.845, 8.031]], "Si": [[4.427, 6.206, 9.62], [7.586, 4.533, 4.983], [8.304, 10.374, 9.763], [1.871, 7.795, 9.848], [5.608, 4.651, 1.342], [3.302, 7.889, 4.463], [4.97, 7.392, 7.168], [1.95, 2.664, 4.569], [2.991, 5.134, 2.961], [9.605, 3.232, 3.454], [0.461, 4.482, 1.22], [1.532, 1.419, 7.068], [5.742, 8.77, 9.559], [0.367, 5.4, 9.061], [8.709, 9.491, 4.895], [7.507, 7.453, 5.499], [8.416, 1.042, 7.162], [1.351, 2.695, 9.677], [6.807, 2.445, 2.946], [8.352, 3.912, 7.757], [6.553, 1.997, 9.007]], "Ta": [[3.561, 0.395, 9.32], [5.852, 9.633, 3.157], [1.216, 10.327, 4.267], [7.554, 7.066, 2.586], [10.369, 9.184, 1.753]]}}, "structure_relaxed_by_dft": {"cubic_cell_side_angstrom": 10.498, "positions_angstrom": {"N": [[9.853, 9.785, 3.66], [7.159, 8.804, 4.261], [7.405, 6.202, 4.4], [4.317, 6.198, 8.021], [6.13, 0.939, 3.15]], "O": [[2.599, 1.209, 4.191], [7.336, 9.102, 9.597], [1.558, 4.159, 9.036], [8.886, 8.193, 5.837], [7.255, 3.462, 8.872], [1.971, 4.892, 1.789], [0.474, 2.407, 3.899], [3.073, 6.769, 10.403], [2.86, 6.556, 3.744], [2.428, 9.204, 9.384], [10.439, 5.43, 0.124], [4.88, 9.894, 10.476], [9.987, 4.381, 2.427], [9.366, 10.141, 0.454], [8.464, 2.29, 2.892], [1.867, 8.709, 4.747], [1.015, 6.831, 8.753], [5.595, 7.277, 10.18], [2.586, 1.634, 10.142], [6.602, 8.546, 1.75], [9.11, 4.069, 4.757], [1.386, 10.134, 2.258], [2.73, 3.947, 4.067], [2.947, 0.66, 7.516], [4.974, 1.725, 9.159], [6.837, 1.234, 7.535], [0.879, 8.058, 0.599], [1.849, 2.73, 6.201], [4.926, 4.831, 10.438], [6.91, 5.674, 1.611], [6.463, 7.432, 6.726], [9.578, 4.881, 8.224], [7.475, 4.66, 6.595], [4.085, 7.827, 5.84], [4.541, 5.058, 2.513], [0.726, 0.404, 6.043], [6.61, 3.53, 4.23], [6.209, 3.18, 1.648], [9.052, 0.109, 8.302], [9.009, 2.543, 7.118], [8.432, 0.365, 5.675], [0.577, 2.92, 0.537], [9.271, 7.557, 2.192], [7.423, 1.191, 10.098], [0.755, 1.783, 8.422], [4.118, 8.917, 3.507], [5.012, 8.924, 8.172]], "Si": [[4.444, 6.204, 9.647], [7.589, 4.588, 4.987], [8.302, 10.383, 9.729], [1.899, 7.729, 9.842], [5.619, 4.655, 1.373], [3.263, 7.925, 4.488], [4.883, 7.493, 7.228], [1.973, 2.652, 4.593], [3.013, 5.128, 3.001], [9.627, 3.231, 3.493], [0.531, 4.417, 1.218], [1.551, 1.371, 7.059], [5.751, 8.777, 9.662], [0.407, 5.35, 9.062], [8.7, 9.512, 4.848], [7.421, 7.522, 5.485], [8.393, 1.039, 7.128], [1.385, 2.641, 9.649], [6.826, 2.455, 2.984], [8.356, 3.912, 7.741], [6.537, 1.984, 8.963]], "Ta": [[3.605, 0.311, 9.278], [5.806, 9.662, 3.081], [1.196, 10.352, 4.214], [7.546, 7.113, 2.59], [10.361, 9.173, 1.701]]}}, "run_times": ["a learned potential's quench at 7 K/ps in LAMMPS, 4 melts to a run, 4 runs (399 to 402 atoms): 4,337 to 4,388 s each on 4 vCPUs (AMD EPYC).", "a learned potential's quench of 6 small cells in LAMMPS (78 atoms): 231 s on 4 vCPUs (AMD EPYC).", "r²SCAN relaxation, 6 runs (77 to 83 atoms): 24 to 78 s each on 16 vCPUs (AMD EPYC, Intel Xeon).", "r²SCAN single point, 6 runs (77 to 83 atoms): 6 to 13 s each on 16 vCPUs (AMD EPYC).", "HSE06 single point, 6 runs (77 to 83 atoms): 30 to 66 s each on 16 vCPUs (AMD EPYC)."]}